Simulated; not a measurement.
{"series": "Core-level shifts of S in diamond", "what_changes": "its site, its partner and the charge", "about": "These values are gathered from the members' own records, and the series may have further members that aren't given here. A pair of members is compared in the methods that have both. The methods disagree on it if two put it in opposite orders, each by more than any stated margin, and it's otherwise too close to tell if one is within that margin. Signs are counted likewise. A percentage is null where the mean size is within the margin. Agreement between methods doesn't show that they're right.", "quantities": [{"quantity": "its S 2p shift, against the line of S_C(+2) in the same crystal, in eV", "methods_and_checks": ["Each is a ΔSCF shift in VASP, with a whole core hole, on r²SCAN's structure in a cell of 216 sites, and is positive for a higher binding energy. A small v is a vacancy. This method missed its lab check: r²SCAN's shifts of hosts' atoms were a mean 56% off those measured for the same bonds at surfaces, at interfaces and in films, mostly too large at charged defects and too small at neutral ones, and its shifts of guests were 89% off. That of Si–H in silicon had the wrong sign, and no metal's line was checked. In our tests on a few gas molecules, the frozen core of this PAW file for S made S 2p shifts about 6% larger than all-electron ΔSCF's in PySCF. With one k-point, atoms that should be alike beside a deep defect in silicon can differ in their places and shifts, and the most shifted of them is the one given. This host has shown the same error."], "members": [{"member": "Al_C–S_C(+1)", "note": "The S has 3 C at 1.70 Å and 1 Al at 2.06 Å.", "r²SCAN": -2.89, "HSE06": -2.92, "PBEsol": -2.84}, {"member": "Al_C–S_C(-1)", "note": "The S has 3 C at 1.72 to 1.75 Å and 1 Al at 1.99 Å.", "r²SCAN": -7.44, "HSE06": -7.67, "PBEsol": -7.18}, {"member": "B_C–S_C(+1)", "note": "The S has 3 C at 1.70 Å and 1 B at 1.72 Å.", "r²SCAN": -1.82, "HSE06": -1.87, "PBEsol": -1.78}, {"member": "B_C–S_C(-1)", "note": "The S has 3 C at 1.73 to 1.75 Å and 1 B at 1.75 Å.", "r²SCAN": -6.83, "HSE06": -7.09, "PBEsol": -6.58}, {"member": "Be_C–S_C(0)", "note": "The S has 3 C at 1.70 to 1.71 Å and 1 Be at 1.76 Å.", "r²SCAN": -3.67, "HSE06": -3.71, "PBEsol": -3.6}, {"member": "Mg_C–S_C(-2)", "note": "The S has 4 C at 1.75 to 1.94 Å and 1 Mg at 2.18 Å.", "r²SCAN": -7.36, "HSE06": -7.46, "PBEsol": -7.22}, {"member": "Mg_C–S_C(0)", "note": "The S has 3 C at 1.74 Å and 1 Mg at 2.15 Å.", "r²SCAN": -4.71, "HSE06": -4.71, "PBEsol": -4.64}, {"member": "N_C–S_C(+1)", "note": "The S has 3 C at 1.67 to 1.68 Å and 1 N at 2.15 Å.", "r²SCAN": -3.7, "HSE06": -3.81, "PBEsol": -3.53}, {"member": "O_C–S_C(+2)", "note": "The S has 3 C at 1.68 Å and 1 O at 2.17 Å.", "r²SCAN": -2.75, "HSE06": -2.83, "PBEsol": -2.59}, {"member": "S_C(0)", "note": "The S has 4 C at 1.71 to 1.74 Å.", "r²SCAN": -5.1, "HSE06": -5.3, "PBEsol": -4.91}, {"member": "S_C–C_i(+2)", "note": "The S has 5 C at 1.72 to 1.92 Å.", "r²SCAN": -1.25, "HSE06": -1.23, "PBEsol": -1.26}, {"member": "S_C–H_i(+1)", "note": "The S has 1 H at 1.28 Å and 4 C at 1.71 to 1.80 Å.", "r²SCAN": -2.5, "HSE06": -2.58, "PBEsol": -2.49}, {"member": "S_C–H_i(-1)", "note": "The S has 1 H at 1.28 Å and 4 C at 1.71 to 1.86 Å.", "r²SCAN": -7.16, "HSE06": -7.48, "PBEsol": -6.93}, {"member": "S_C–S_C(+2), its first S", "note": "The S has 3 C at 1.66 Å and 1 S at 2.22 Å.", "r²SCAN": -3.35, "HSE06": -3.49, "PBEsol": -3.18}, {"member": "S_C–S_C(+2), its second S", "note": "The S has 3 C at 1.67 to 1.68 Å and 1 S at 2.22 Å.", "r²SCAN": -2.44, "HSE06": -2.56, "PBEsol": -2.32}, {"member": "S_C–S_C(-2), its first S", "note": "The S has 5 C at 1.79 to 1.94 Å and 1 S at 2.34 Å.", "r²SCAN": -6.81, "HSE06": -6.93, "PBEsol": -6.66}, {"member": "S_C–S_C(-2), its second S", "note": "The S has 7 C at 1.67 to 2.11 Å and 1 S at 2.34 Å.", "r²SCAN": -7.79, "HSE06": -7.93, "PBEsol": -7.66}, {"member": "S_C–S_C(0)", "note": "The S has 1 S at 1.63 Å and 3 C at 1.72 Å.", "r²SCAN": -5.23, "HSE06": -5.44, "PBEsol": -5.1}, {"member": "S_C–v_C(-2)", "note": "The S has 6 C at 2.00 Å.", "r²SCAN": -7.92, "HSE06": -7.95, "PBEsol": -7.75}, {"member": "S_C–v_C(0)", "note": "The S has 6 C at 1.95 Å.", "r²SCAN": -3.6, "HSE06": -3.57, "PBEsol": -3.58}], "agreement": {"margin": 0.1, "all methods": {"on_each_member's_sign": {"agree": 20, "disagree": 0}, "on_each_pair's_order": {"agree": 179, "disagree": 0, "too_close_to_tell": 11}}, "HSE06 against r²SCAN": {"on_each_member's_sign": {"agree": 20, "disagree": 0}, "on_each_pair's_order": {"agree": 180, "disagree": 0, "too_close_to_tell": 10}, "mean_difference": -0.11, "mean_absolute_difference_as_percent_of_the_mean_size": 2.4, "mean_absolute_difference_in_changes_between_members_as_percent_of_their_mean_size": 4.3}, "PBEsol against r²SCAN": {"on_each_member's_sign": {"agree": 20, "disagree": 0}, "on_each_pair's_order": {"agree": 182, "disagree": 0, "too_close_to_tell": 8}, "mean_difference": 0.126, "mean_absolute_difference_as_percent_of_the_mean_size": 2.7, "mean_absolute_difference_in_changes_between_members_as_percent_of_their_mean_size": 3.6}}}]}